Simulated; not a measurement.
{"series": "Local modes of Ta_Hf–H_i in Hf₀.₅Zr₀.₅O₂ in hafnia's polar orthorhombic form, with Hf and Zr in alternate (001) planes, by charge", "what_changes": "the charge", "about": "These values are gathered from the members' own records, and the series may have further members that aren't given here. A pair of members is compared in the methods that have both. The methods disagree on it if two put it in opposite orders, each by more than any stated margin, and it's otherwise too close to tell if one is within that margin. Signs are counted likewise. A percentage is null where the mean size is within the margin. Agreement between methods doesn't show that they're right.", "quantities": [{"quantity": "the harmonic wavenumber of the highest local vibrational mode of the defect's light atoms and their neighbours, in cm⁻¹", "methods_and_checks": ["Plane-wave PAW DFT in VASP, by finite displacements, in cells of 64 to 224 sites. Each method relaxes the defect itself, on one fixed lattice. A mode counts as local only outside the host's phonon bands, so a defect with none may still vibrate faster than one whose mode lies in a gap between them. Another method's value is for the mode that is highest in r²SCAN, though it may not be that method's own highest. It's r²SCAN's value times their ratio, which may be from a smaller cell or fewer k-points. A small v is a vacancy. For modes of H, r²SCAN passed a check against 43 measured lines, mostly stretches, in Si, Ge, III–V and II–VI compounds and oxides. Taking the anharmonic fundamental where one is given, it was 3.3% off on average and 12% at worst, and its changes between defects in one host were 15% off, with the right sign in all 61 that were over 3%. Ten of those stretches have only a harmonic value, which was 5% too high on average. With the same anharmonic shifts, HSE06 was about 4% off (mostly too high), PBEsol 6% (mostly too low) and RPBE 3%."], "members": [{"member": "-2", "note": "In r²SCAN it lies 136% above the host's phonon bands. The light atom with the largest share is H (99%), which is nearest to Ta at 1.79 Å and O at 2.09 Å.", "r²SCAN": 1848.0, "HSE06": 1836.0, "PBEsol": 1797.0, "RPBE": 1842.0}, {"member": "-1", "note": "In r²SCAN it lies 112% above the host's phonon bands. The light atom with the largest share is H (99%), which is nearest to Ta at 1.82 Å and Zr at 2.03 Å.", "r²SCAN": 1659.0, "HSE06": 1664.0, "PBEsol": 1601.0, "RPBE": 1620.0}, {"member": "0", "note": "In r²SCAN it lies 127% above the host's phonon bands. The light atom with the largest share is H (99%), which is nearest to Ta at 1.78 Å and O at 2.06 Å.", "r²SCAN": 1781.0, "HSE06": 1776.0, "PBEsol": 1667.0, "RPBE": 1732.0}], "agreement": {"margin": 10.0, "all methods": {"on_each_member's_sign": {"agree": 3, "disagree": 0}, "on_each_pair's_order": {"agree": 3, "disagree": 0}}, "HSE06 against r²SCAN": {"on_each_member's_sign": {"agree": 3, "disagree": 0}, "on_each_pair's_order": {"agree": 3, "disagree": 0}, "mean_difference": -4.0, "mean_absolute_difference_as_percent_of_the_mean_size": 0.4, "mean_absolute_difference_in_changes_between_members_as_percent_of_their_mean_size": 9.0}, "PBEsol against r²SCAN": {"on_each_member's_sign": {"agree": 3, "disagree": 0}, "on_each_pair's_order": {"agree": 3, "disagree": 0}, "mean_difference": -74.3, "mean_absolute_difference_as_percent_of_the_mean_size": 4.2, "mean_absolute_difference_in_changes_between_members_as_percent_of_their_mean_size": 33.3}, "RPBE against r²SCAN": {"on_each_member's_sign": {"agree": 3, "disagree": 0}, "on_each_pair's_order": {"agree": 3, "disagree": 0}, "mean_difference": -31.3, "mean_absolute_difference_as_percent_of_the_mean_size": 1.8, "mean_absolute_difference_in_changes_between_members_as_percent_of_their_mean_size": 22.8}}}]}